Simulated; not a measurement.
{"material": "P-6m2 TaN(11-20) on P-3m1 ZrS₂(0001)", "family": "metals on semiconductors and insulators", "design": {"substrate": "ZrS2", "film": "TaN P-6m2", "fit": 1}, "method": "One abrupt interface between two stoichiometric slabs in vacuum, at 0 K, with the film strained to the substrate. Indices are on the axes of each space group's standard setting. Each crystal was relaxed beforehand in r²SCAN+rVV10 in VASP. The learned potential PET-MAD ranked its faces and endings, and with D3 chose the arrangement, and but for magnetic metals and some other magnets set the film's thinning and inner displacements and each slab's far face, which DFT holds as they are. r²SCAN+rVV10 in our DFT code (PAW, 480 eV, dipole correction) relaxed up to 6 Å on each side of the interface, and the same atoms of each slab alone, for up to three pairs of endings. The values are those of the pair with the highest work of separation less the cost of its two cuts, which is the potential's less what the bare slabs gain in DFT. Band edges are those of the unstrained bulk crystals in HSE06, plus any spin–orbit shift from r²SCAN in VASP, lined up by the atoms' potentials in each slab's middle, and followed to the interface along any field there.", "check_against_measurements": {"summary": "The barriers were compared with published measurements on 249 pairs, whatever face was measured and with a pair's two barriers related by its measured gap, and were 0.45 eV off for electrons and 0.53 for holes (root mean square), with the largest misses on wide gaps. Their differences between two substrates under one metal beat predicting none, though for electrons only narrowly without the gaps of over 5 eV, but those between two metals on one substrate didn't: they were 0.44 eV off against 0.38, though 70% of those measured at 0.2 eV or more had the right sign. The works were compared with those of 62 pairs, mostly from liquid drops on ceramics or glass and then raised by 28% (the median by which the solid metals' calculated surface energies exceed their liquids' measured surface tensions), and were 0.76 J/m² too high on average, most of all on nitrides, SiC and diamond, and their differences were worse than predicting none (1.04 against 0.54 J/m²). The dipole is unchecked. Where two metals' barriers were calculated to differ by 0.65 eV or more, the measured difference was typically a third of that, so a ranking of metals is the calculation's, and may not hold in real contacts. The 25 electron barriers that were calculated at 0.6 eV or less, with 1.5 eV or more for holes, were 0.5 eV too low on average. About a fifth of the library was added after this comparison: most of its magnets, ordered alloys and semimetals, every crystal of over 24 atoms, and those with Pr, Nd or a noble gas. Eleven electron barriers with those metals, seven of them Cr's, were then 0.77 eV off, or 0.43 without Cr on BN, which was 2.2 eV too low. Three more were stopped unfinished.", "properties": {"electron barrier": {"bar": "missed, with an error in a change of substrate of 0.63 eV, against a bar of 0.40 and 1.31 for predicting no change", "least_change_taken_as_resolved": "0.65 eV"}, "hole barrier": {"bar": "missed, with an error in a change of substrate of 0.80 eV, against a bar of 0.40 and 1.71 for predicting no change", "least_change_taken_as_resolved": "0.8 eV"}}, "failed": {"a barrier's change between two metals on one substrate": "an error of 0.44 eV, against a bar of 0.40 and 0.38 for predicting no change", "work of separation": "an error in a change of 1.04 J/m², against a bar of 0.45 and 0.54 for predicting no change"}}, "known_limit": "Against measurements of liquid metals on crystals with a gap, this method's works of separation did worse than predicting no change. They are those of ideal, clean faces, and can be many times the measured ones, above all on diamond, SiC and nitrides.", "warnings": ["Nothing tests how far the two crystals would react in time, or whether this interface could be grown. Other faces, endings or oxygen contents can give very different values."], "caution": "Some of these results are doubtful; see the notes after them.", "substrate": {"formula": "ZrS2", "space_group": "P-3m1", "lattice_lengths_A": [3.678, 3.678, 5.856], "face": "(0001)", "cells_in_the_ending": 1, "outer_planes_before_relaxing": "S, Zr at 1.4 Å, S at 2.9 Å", "on_the_relaxed_bare_face": "each element's outermost atom lies at a depth of 0.0 Å for S and 1.4 Å for Zr", "hse06_gap_eV": 1.67, "r2scan_rvv10_gap_without_spin_orbit_coupling_eV": 1.17, "spin_orbit_coupling_included": true, "bare_ionisation_energy_eV": 6.84, "bare_electron_affinity_eV": 5.17}, "film": {"formula": "TaN", "space_group": "P-6m2", "lattice_lengths_A": [2.931, 2.931, 2.881], "face": "(11-20)", "cells_in_the_ending": 1, "outer_planes_before_relaxing": "TaN, TaN at 1.5 Å, TaN at 2.9 Å", "on_the_relaxed_bare_face": "each element's outermost atom lies at a depth of 0.0 Å for Ta and 0.1 Å for N", "note": "The lattice lengths are the unstrained crystal's, and the bare levels the strained film's.", "bare_work_function_eV": 4.64}, "fit": "6 cells of TaN(11-20) on 7 of ZrS₂(0001), with [1-10-3] along [5-4-10], in 82.0 Å² and 180 atoms; the film is strained by −2.5% and −4.2% in the plane and +1.7% along its normal", "values": {"electron_barrier_eV": 0.2, "hole_barrier_eV": 1.47, "work_of_separation_J_per_m2": 1.56, "shortest_distance_across_A": 2.44, "interface_dipole_eV": -0.73}, "standard_errors": {"electron_barrier_eV": 0.2, "hole_barrier_eV": 0.2, "interface_dipole_eV": 0.2}, "definitions": {"electron_barrier_eV": "The substrate's conduction edge less the Fermi level.", "hole_barrier_eV": "The Fermi level less the substrate's valence edge.", "work_of_separation_J_per_m2": "The energy to part the interface into two relaxed slabs, with the film still strained.", "shortest_distance_across_A": "The shortest distance between an atom of the substrate and one of the film.", "interface_dipole_eV": "How far joining raises the film's levels against the substrate's, from where a common vacuum level puts them.", "standard_errors": "Rough allowances for tied endings, a field in a slab, charge in r²SCAN's bands or a semimetal's gap on the k-mesh. They aren't statistical, and leave out the method's own error."}, "search": ["the learned potential PET-MAD, with D3's dispersion, relaxed 32 placings, and has a work of separation of 1.90 J/m² for this one", "ZrS₂ ends, before relaxing and in one cell of its face, in S, Zr at 1.4 Å, S at 2.9 Å", "TaN ends, before relaxing and in one cell of its face, in TaN, TaN at 1.5 Å, TaN at 2.9 Å"], "other_endings": [], "bonding": "shortest distance across 2.44 Å (Ta–S, the film's atom first); contacts within 1.17 times their covalent radii and 0.7 Å of both atoms' shortest: Ta–S 11.0 per nm² at 2.44–3.16 Å", "structure": {"cell_A": [[-1.839, 9.555, 0.0], [-7.356, -6.37, 0.0], [0.0, 0.0, 46.08]], "symbols": "S Zr S S Zr S S Zr S S Zr S S Zr S S Zr S S Zr S S Zr S S Zr S S Zr S S Zr S S Zr S S Zr S S Zr S S Zr S S Zr S S Zr S S Zr S S Zr S S Zr S S Zr S S Zr S S Zr S S Zr S S Zr S S Zr S S Zr S S Zr S Ta N Ta N Ta N Ta N Ta N Ta N Ta N Ta N Ta N Ta N Ta N Ta N Ta N Ta N Ta N Ta N Ta N Ta N Ta N Ta N Ta N Ta N Ta N Ta N Ta N Ta N Ta N Ta N Ta N Ta N Ta N Ta N Ta N Ta N Ta N Ta N Ta N Ta N Ta N Ta N Ta N Ta N Ta N Ta N Ta N Ta N Ta N Ta N", "substrate_atoms": 84, "positions_from_the_learned_potential_A": [[-3.68, -2.13, 6.62], [-5.52, -3.2, 8.06], [-5.52, -1.07, 9.49], [-3.68, -2.12, 12.41], [-5.52, -3.19, 13.85], [-5.52, -1.06, 15.29], [-3.68, -2.12, 18.27], [-5.52, -3.19, 19.71], [-5.52, -1.06, 21.15], [-3.85, -2.23, 24.1], [-5.65, -3.29, 25.72], [-5.2, -1.12, 27.14], [-5.52, 1.05, 6.62], [-7.36, -0.01, 8.06], [-7.36, 2.12, 9.49], [-5.52, 1.06, 12.41], [-7.36, -0.0, 13.85], [-7.36, 2.12, 15.29], [-5.52, 1.06, 18.27], [-7.36, -0.0, 19.71], [-7.36, 2.12, 21.15], [-5.67, 1.06, 24.18], [-7.34, 0.0, 25.92], [-7.4, 2.33, 27.14], [-1.84, 1.05, 6.62], [-3.68, -0.01, 8.06], [-3.68, 2.12, 9.49], [-1.84, 1.06, 12.41], [-3.68, -0.0, 13.85], [-3.68, 2.12, 15.29], [-1.84, 1.06, 18.27], [-3.68, -0.0, 19.71], [-3.68, 2.12, 21.15], [-1.79, 1.09, 23.89], [-3.62, 0.01, 25.18], [-3.66, 2.07, 26.77], [-3.68, 4.24, 6.62], [-5.52, 3.17, 8.06], [-5.52, 5.3, 9.49], [-3.68, 4.25, 12.41], [-5.52, 3.19, 13.85], [-5.52, 5.31, 15.29], [-3.68, 4.25, 18.27], [-5.52, 3.19, 19.71], [-5.52, 5.31, 21.15], [-3.77, 4.21, 23.98], [-5.6, 3.18, 25.5], [-5.31, 5.47, 27.0], [-7.36, 4.24, 6.62], [-1.84, 9.54, 8.06], [-7.36, -4.25, 9.49], [-7.36, 4.25, 12.41], [0.0, 0.0, 13.85], [-7.36, -4.25, 15.29], [-7.36, 4.25, 18.27], [0.0, 0.0, 19.71], [-7.36, -4.25, 21.15], [-7.36, 4.33, 24.11], [-0.04, 0.03, 25.43], [-7.7, -4.39, 27.15], [-7.36, -2.13, 6.62], [-1.84, 3.17, 8.06], [-1.84, 5.3, 9.49], [-7.36, -2.12, 12.41], [-1.84, 3.19, 13.85], [-1.84, 5.31, 15.29], [-7.36, -2.12, 18.27], [-1.84, 3.19, 19.71], [-1.84, 5.31, 21.15], [-7.25, -2.04, 24.26], [-1.87, 3.24, 25.34], [-2.08, 5.25, 26.88], [-1.84, 7.42, 6.62], [-3.68, 6.36, 8.06], [-1.84, -1.07, 9.49], [-1.84, 7.43, 12.41], [-3.68, 6.37, 13.85], [-1.84, -1.06, 15.29], [-1.84, 7.43, 18.27], [-3.68, 6.37, 19.71], [-1.84, -1.06, 21.15], [-1.62, 7.42, 24.11], [-3.58, 6.43, 25.22], [-1.91, -1.02, 26.76], [-0.91, 3.9, 39.46], [-1.11, 1.87, 39.4], [-2.66, 2.38, 38.06], [-6.67, -2.95, 38.05], [-0.83, 3.96, 36.54], [-1.15, 1.83, 36.53], [-2.67, 2.37, 35.06], [-6.66, -2.94, 35.05], [-0.83, 3.96, 33.57], [-1.15, 1.83, 33.56], [-2.67, 2.36, 32.08], [-6.66, -2.94, 32.11], [-0.83, 3.96, 30.61], [-1.16, 1.81, 30.53], [-2.74, 2.3, 29.09], [-6.63, -2.9, 29.29], [-4.58, 0.72, 39.46], [-4.79, -1.32, 39.4], [-6.34, -0.81, 38.06], [-2.99, 0.23, 38.05], [-4.51, 0.77, 36.54], [-4.83, -1.35, 36.53], [-6.35, -0.81, 35.06], [-2.98, 0.24, 35.05], [-4.51, 0.78, 33.57], [-4.82, -1.35, 33.57], [-6.34, -0.82, 32.1], [-2.98, 0.24, 32.09], [-4.5, 0.78, 30.58], [-4.82, -1.37, 30.56], [-6.45, -0.86, 29.18], [-2.94, 0.27, 29.26], [-6.42, -4.59, 39.46], [-8.46, 2.93, 39.4], [-0.82, 0.26, 38.06], [-6.67, 4.48, 38.05], [-6.35, -4.53, 36.54], [-8.51, 2.89, 36.53], [-0.83, 0.25, 35.06], [-6.66, 4.49, 35.05], [-6.35, -4.53, 33.56], [-8.5, 2.9, 33.57], [-0.83, 0.25, 32.06], [-6.67, 4.49, 32.11], [-6.35, -4.52, 30.58], [-8.53, 2.9, 30.54], [-0.9, 0.17, 29.02], [-6.67, 4.51, 29.3], [-2.75, -1.4, 39.46], [-4.79, 6.11, 39.4], [-4.5, -2.93, 38.06], [-2.99, 7.67, 38.05], [-2.67, -1.35, 36.54], [-4.83, 6.08, 36.53], [-4.51, -2.94, 35.06], [-2.98, 7.68, 35.05], [-2.67, -1.34, 33.56], [-4.82, 6.08, 33.57], [-4.51, -2.94, 32.08], [-2.99, 7.67, 32.1], [-2.66, -1.34, 30.56], [-4.85, 6.07, 30.54], [-4.62, -3.0, 29.06], [-2.92, 7.68, 29.28], [-6.42, 2.84, 39.46], [-6.62, 0.8, 39.4], [-8.18, 1.32, 38.06], [-4.83, 2.36, 38.05], [-6.35, 2.9, 36.54], [-6.67, 0.77, 36.53], [-8.19, 1.31, 35.06], [-4.82, 2.37, 35.05], [-6.35, 2.9, 33.57], [-6.66, 0.78, 33.57], [-8.19, 1.31, 32.09], [-4.82, 2.36, 32.11], [-6.35, 2.91, 30.61], [-6.67, 0.76, 30.6], [-8.24, 1.22, 29.13], [-4.8, 2.4, 29.31], [-2.75, 6.03, 39.46], [-2.95, 3.99, 39.4], [-4.5, 4.5, 38.06], [-1.15, 5.54, 38.05], [-2.67, 6.08, 36.54], [-2.99, 3.96, 36.53], [-4.51, 4.5, 35.06], [-1.14, 5.55, 35.05], [-2.67, 6.09, 33.57], [-2.99, 3.96, 33.57], [-4.51, 4.49, 32.09], [-1.15, 5.55, 32.12], [-2.67, 6.08, 30.6], [-3.0, 3.93, 30.55], [-4.62, 4.41, 29.15], [-1.11, 5.57, 29.36]], "relaxed_positions_A": [[-3.68, -2.13, 6.62], [-5.52, -3.2, 8.06], [-5.52, -1.07, 9.49], [-3.68, -2.12, 12.41], [-5.52, -3.19, 13.85], [-5.52, -1.06, 15.29], [-3.68, -2.12, 18.27], [-5.52, -3.19, 19.71], [-5.52, -1.06, 21.15], [-3.81, -2.2, 24.12], [-5.64, -3.22, 25.68], [-5.2, -1.13, 27.17], [-5.52, 1.05, 6.62], [-7.36, -0.01, 8.06], [-7.36, 2.12, 9.49], [-5.52, 1.06, 12.41], [-7.36, 0.0, 13.85], [-7.36, 2.12, 15.29], [-5.52, 1.06, 18.27], [-7.36, 0.0, 19.71], [-7.36, 2.12, 21.15], [-5.68, 1.1, 24.25], [-7.36, 0.04, 26.03], [-7.54, 2.4, 27.17], [-1.84, 1.05, 6.62], [-3.68, -0.01, 8.06], [-3.68, 2.12, 9.49], [-1.84, 1.06, 12.41], [-3.68, 0.0, 13.85], [-3.68, 2.12, 15.29], [-1.84, 1.06, 18.27], [-3.68, 0.0, 19.71], [-3.68, 2.12, 21.15], [-1.89, 1.09, 23.9], [-3.71, 0.01, 25.3], [-3.61, 2.13, 26.82], [-3.68, 4.24, 6.62], [-5.52, 3.17, 8.06], [-5.52, 5.3, 9.49], [-3.68, 4.25, 12.41], [-5.52, 3.19, 13.85], [-5.52, 5.31, 15.29], [-3.68, 4.25, 18.27], [-5.52, 3.19, 19.71], [-5.52, 5.31, 21.15], [-3.81, 4.23, 24.01], [-5.65, 3.2, 25.59], [-5.37, 5.46, 27.03], [-7.36, 4.24, 6.62], [-1.84, 9.54, 8.06], [-7.36, -4.25, 9.49], [-7.36, 4.25, 12.41], [0.0, 0.0, 13.85], [-7.36, -4.25, 15.29], [-7.36, 4.25, 18.27], [0.0, 0.0, 19.71], [-7.36, -4.25, 21.15], [-7.37, 4.33, 24.13], [-0.09, 0.03, 25.35], [-7.68, -4.35, 27.11], [-7.36, -2.13, 6.62], [-1.84, 3.17, 8.06], [-1.84, 5.3, 9.49], [-7.36, -2.12, 12.41], [-1.84, 3.19, 13.85], [-1.84, 5.31, 15.29], [-7.36, -2.12, 18.27], [-1.84, 3.19, 19.71], [-1.84, 5.31, 21.15], [-7.27, -2.0, 24.26], [-1.88, 3.28, 25.31], [-2.15, 5.19, 26.96], [-1.84, 7.42, 6.62], [-3.68, 6.36, 8.06], [-1.84, -1.07, 9.49], [-1.84, 7.43, 12.41], [-3.68, 6.37, 13.85], [-1.84, -1.06, 15.29], [-1.84, 7.43, 18.27], [-3.68, 6.37, 19.71], [-1.84, -1.06, 21.15], [-1.64, 7.4, 24.13], [-3.59, 6.42, 25.3], [-1.87, -1.0, 26.8], [-0.9, 3.89, 39.59], [-1.1, 1.85, 39.52], [-2.65, 2.36, 38.18], [-6.66, -2.97, 38.18], [-0.83, 3.94, 36.66], [-1.14, 1.81, 36.65], [-2.66, 2.35, 35.18], [-6.65, -2.96, 35.18], [-0.82, 3.94, 33.69], [-1.14, 1.81, 33.68], [-2.66, 2.35, 32.19], [-6.65, -2.96, 32.2], [-0.81, 3.95, 30.71], [-1.12, 1.81, 30.63], [-2.71, 2.3, 29.17], [-6.6, -2.89, 29.38], [-4.58, 0.7, 39.59], [-4.78, -1.34, 39.52], [-6.33, -0.83, 38.18], [-2.98, 0.22, 38.18], [-4.5, 0.76, 36.66], [-4.82, -1.37, 36.65], [-6.34, -0.83, 35.18], [-2.97, 0.23, 35.18], [-4.5, 0.76, 33.68], [-4.81, -1.37, 33.69], [-6.33, -0.83, 32.2], [-2.97, 0.22, 32.18], [-4.47, 0.78, 30.68], [-4.8, -1.36, 30.67], [-6.42, -0.85, 29.26], [-2.9, 0.29, 29.35], [-6.42, -4.61, 39.59], [-8.46, 2.91, 39.52], [-0.81, 0.24, 38.18], [-6.66, 4.46, 38.18], [-6.34, -4.55, 36.66], [-8.5, 2.88, 36.65], [-0.82, 0.23, 35.18], [-6.65, 4.47, 35.18], [-6.34, -4.55, 33.68], [-8.5, 2.88, 33.68], [-0.82, 0.23, 32.17], [-6.66, 4.47, 32.2], [-6.33, -4.53, 30.67], [-8.49, 2.89, 30.65], [-0.85, 0.17, 29.11], [-6.63, 4.53, 29.4], [-2.74, -1.42, 39.59], [-4.78, 6.09, 39.52], [-4.49, -2.95, 38.18], [-2.98, 7.65, 38.18], [-2.67, -1.37, 36.66], [-4.82, 6.06, 36.65], [-4.5, -2.96, 35.18], [-2.97, 7.66, 35.18], [-2.66, -1.36, 33.67], [-4.82, 6.07, 33.68], [-4.49, -2.94, 32.18], [-2.98, 7.65, 32.18], [-2.64, -1.35, 30.64], [-4.83, 6.07, 30.65], [-4.56, -2.98, 29.16], [-2.87, 7.68, 29.36], [-6.42, 2.82, 39.59], [-6.62, 0.79, 39.52], [-8.17, 1.3, 38.18], [-4.82, 2.34, 38.18], [-6.34, 2.88, 36.66], [-6.66, 0.75, 36.65], [-8.18, 1.29, 35.18], [-4.81, 2.35, 35.18], [-6.34, 2.89, 33.68], [-6.65, 0.76, 33.69], [-8.18, 1.3, 32.2], [-4.82, 2.34, 32.2], [-6.33, 2.9, 30.7], [-6.64, 0.76, 30.7], [-8.19, 1.21, 29.2], [-4.78, 2.4, 29.4], [-2.74, 6.01, 39.59], [-2.94, 3.97, 39.52], [-4.49, 4.48, 38.18], [-1.15, 5.52, 38.18], [-2.67, 6.06, 36.66], [-2.98, 3.94, 36.65], [-4.5, 4.48, 35.18], [-1.14, 5.53, 35.18], [-2.66, 6.07, 33.68], [-2.98, 3.94, 33.68], [-4.5, 4.48, 32.19], [-1.15, 5.53, 32.22], [-2.65, 6.08, 30.69], [-2.98, 3.94, 30.66], [-4.57, 4.41, 29.22], [-1.07, 5.56, 29.46]], "largest_force_eV_per_A": 0.03}, "notes_on_the_results": {"warnings": ["The Fermi level has reached r²SCAN's own conduction band, whose carriers hold it back, so the barriers are less sure. The edges are read just behind the relaxed atoms."]}, "run_times": ["structure search with the learned potential PET-MAD and D3 (180 atoms): 232 s on 16 vCPUs (AMD EPYC).", "r²SCAN+rVV10 potentials and edges of a bulk crystal in our DFT code (3 atoms): 11 s on 16 vCPUs (Intel Xeon).", "HSE06 band edges of a bulk crystal in our DFT code (3 atoms): 8 s on 16 vCPUs (AMD EPYC).", "r²SCAN+rVV10 relaxation of a slab in our DFT code, 3 runs (84 to 180 atoms): 24 to 904 s each on 16 vCPUs (AMD EPYC, Intel Xeon).", "r²SCAN+rVV10 single point of a slab in our DFT code (180 atoms): 223 s on 60 vCPUs (Intel Xeon).", "r²SCAN+rVV10 single point of a slab in our DFT code, 2 runs (84 to 96 atoms): 92 to 253 s each on 16 vCPUs (Intel Xeon)."]}